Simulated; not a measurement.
{"reaction": "SnCl2 + SiF4 → SnClF + SiClF3", "what": "Exchange of ligands in the gas: Cl on Sn changes places with F on the Si of SiF4.", "about": "One reaction of two uncharged molecules in the gas. The first is a precursor for atomic layer or chemical vapour deposition, a fragment of one or the product of its earlier exchanges, and the other a co-reactant, etchant, by-product or radical that it may meet. Such reactions run where doses overlap, and are only analogues of those on a surface. The reaction was listed by rule, so the same pair may react faster in another way, and its molecules may never have been made. Each is taken as a monomer, though some, such as BH3 and many of Al's, dimerise. Formulas show which atoms are joined, and no multiple bonds.", "method": {"program": "PySCF 2.15.1, in Gaussian basis sets with density fitting. Elements beyond Kr have scalar-relativistic core potentials, and lighter ones no relativity.", "search": "The learned potential OrbMol-v2 searched each molecule's shapes, conformers and spins. It sought the path from random guesses with the bonds half made, and by drawing the free molecules together, and followed each saddle down on both sides. Isomers of one complex are taken to interconvert freely.", "structures": "The lowest few forms of each molecule and the lowest path's saddles were relaxed in ωB97X-D3(BJ), in def2-TZVP with def2-SVP on C and H. So were that path's intermediates, and the reactants' complex and the deepest one where the potential binds them by over 34 kJ/mol, in one whole spin. That functional also gave the harmonic vibrations (by finite differences), the dipoles, the Mayer bond orders and the Hirshfeld charges, whose free atoms are spherical, spin-restricted Hartree–Fock ones.", "energies": "Single points on those structures in def2-TZVPD, with no counterpoise correction. ωB97M-V is the main method, and each molecule has the spin that is lowest in it. Open shells are unrestricted, and so is a singlet saddle, pair's complex or molecule with a partly filled d shell, where ωB97X-D3(BJ) finds that lower. Those states were tested for stability only in that functional, from which the others start. The d⁰ molecules of Cr, Ru and Os were tested too, unless a doubt says otherwise, but are taken as open shells only where all four functionals prefer that by 8 kJ/mol or more, since exact exchange favours it. Other singlet molecules are restricted and untested. r²SCAN has no exact exchange, and usually puts barriers too low. Spin–orbit coupling is left out, but for the levels of free O, OH and halogen atoms, which are from separate first-order PBE0 runs in our DFT code.", "CCSD(T)": "On restricted Hartree–Fock orbitals with a frozen core, in def2-TZVPP, plus MP2's change on going to def2-QZVPP. It isn't extrapolated to a complete basis. Transition metals' outer s and p shells, and the d shells of Ga to Br and In to I, are correlated in these valence bases with no counterpoise correction, which overbinds their saddles and complexes (by up to 26 kJ/mol, or 39%, in a few tests in MP2).", "thermal_terms": "Ideal gases at 1 bar, of rigid rotors with unscaled harmonic vibrations, each in one conformer. The entropy of modes under about 100 cm⁻¹ is damped by Grimme's formula. All the methods share these terms.", "rates": "Transition-state theory from the free reactants over each saddle, with Eckart's tunnelling. That is in series with their meeting, as hard spheres 5 Å across, and with the products' parting, by detailed balance with such a meeting (or for a single product, with its falling apart at kT/h). They're forward rates, in the limit of high pressure, with any complex in a steady state. An error of 10 kJ/mol changes one eightfold at 300 °C. The shared entropies' error can be tenfold too, and isn't in the spread."}, "known_errors": ["Against measurements on small molecules, ωB97M-V missed three of our five marks. Its reaction enthalpies are off by 7 kJ/mol on average (8%) in 27 cases with no transition metal, which passed, and by 20 (24%) in 14 with one, which missed. Its 16 rates of abstraction are off threefold on average, which passed. Its 12 other rates are off twentyfold, and their changes between like cases by 106%, which missed. The worst are its only two of transition metals: Ti(NMe2)4 with NH3 is ten million times too slow, for no known reason, and Fe(CO)4 with H2, which changes spin, 20,000 times too fast. Its 20 activation energies are off by 7 kJ/mol (42%), which missed. In that order CCSD(T), which lacks that Ti case, is off by 6%, 16%, elevenfold, eightfold and 21%. Four more cases have no calculated rate. Nearly all the rates are of silanes and germanes, and none is of Mo, W, Ru, Rh or Ir, nor of an exchange between centres, a silylation, an addition to an oxo or a transfer of O.", "In 47 random cases with a rate, most of them small, a separate search from other random starts gave one over ten times higher in 1 (2%), by 300,000 times, and over ten times lower in 2.", "DFT refines only the potential's lowest saddle for a stage, unless that fails. "], "molecules": {"SnCl2": {"spin": "singlet", "reacting_bonds": ["Sn–Cl 2.35 Å, order 1.01"], "charges_e": ["Sn +0.49"], "dipole_D": 3.31, "symmetry_number": 2}, "SiF4": {"spin": "singlet", "reacting_bonds": ["Si–F 1.57 Å, order 1.20"], "charges_e": ["Si +0.69"], "dipole_D": 0.0, "symmetry_number": 12}, "SnClF": {"spin": "singlet", "reacting_bonds": ["Sn–F 1.94 Å, order 0.84"], "charges_e": ["Sn +0.57"], "dipole_D": 3.55, "symmetry_number": 1}, "SiClF3": {"spin": "singlet", "reacting_bonds": ["Si–Cl 2.00 Å, order 1.28"], "charges_e": ["Si +0.59"], "dipole_D": 0.63, "symmetry_number": 3}}, "reaction_enthalpy_at_298_K_kJ_mol": {"ωB97M-V": 73.0, "PW6B95-D3(BJ)": 77.7, "PBE0-D3(BJ)": 76.3, "r²SCAN-D4": 74.9, "CCSD(T)": 82.4, "range": "9.4 kJ/mol, 12% of their mean size", "signs": "agree"}, "of_which_zero_point_kJ_mol": -1.8, "reaction_entropy_at_298_K_J_mol_K": 18.2, "ωB97M-V_reaction_free_energy_at_1_bar_kJ_mol": {"100 °C": 66.2, "200 °C": 64.2, "300 °C": 62.2, "400 °C": 60.2}, "paths": [{"whole_spin": "singlet", "tries": 192, "path": "The lowest found. A lower one may exist.", "stages": [{"saddle_between": "the reactants' complex and an intermediate with both the old and the new bonds, by descents in DFT", "imaginary_mode_cm-1": "76i", "enthalpy_over_the_free_reactants_at_298_K_kJ_mol": {"ωB97M-V": 47.4, "PW6B95-D3(BJ)": 48.0, "PBE0-D3(BJ)": 51.2, "r²SCAN-D4": 45.6, "CCSD(T)": 63.1, "range": "17.5 kJ/mol, 34% of their mean size", "signs": "agree"}, "of_which_zero_point_kJ_mol": 1.7, "entropy_at_298_K_J_mol_K": -160.7, "parting": ["Sn–Cl 2.55 Å, order 0.56", "Si–F 1.74 Å, order 0.76"], "forming": ["Sn–F 2.23 Å, order 0.28", "Si–Cl 2.30 Å, order 0.70"], "charge_on_the_first_reactants_atoms_e": 0.21, "structure_Å": "Sn 0.00 0.00 0.00; Cl 2.00 -1.22 0.99; Cl -1.25 -1.95 -0.29; F 3.66 0.35 -1.09; Si 3.07 -1.12 -1.04; F 4.21 -1.94 -0.28; F 1.48 -0.64 -1.54; F 3.19 -1.91 -2.41"}, {"saddle_between": "an intermediate with both the old and the new bonds and the products' complex, by descents in DFT", "imaginary_mode_cm-1": "101i", "enthalpy_over_the_free_reactants_at_298_K_kJ_mol": {"ωB97M-V": 55.6, "PW6B95-D3(BJ)": 60.8, "PBE0-D3(BJ)": 62.9, "r²SCAN-D4": 56.4, "CCSD(T)": 71.4, "range": "15.8 kJ/mol, 26% of their mean size", "signs": "agree"}, "of_which_zero_point_kJ_mol": 0.3, "entropy_at_298_K_J_mol_K": -149.1, "parting": ["Sn–Cl 2.90 Å, order 0.25", "Si–F 2.38 Å, order 0.19"], "forming": ["Sn–F 1.99 Å, order 0.63", "Si–Cl 2.07 Å, order 1.03"], "charge_on_the_first_reactants_atoms_e": 0.24, "structure_Å": "Sn 0.00 0.00 0.00; Cl 1.25 -1.92 0.50; Cl 1.64 0.43 -2.35; F 0.46 -2.30 -3.16; Si 0.50 -0.79 -3.58; F -0.86 -0.78 -1.62; F -0.84 -0.13 -4.06; F 1.41 -0.77 -4.88"}], "lowest_complexes_found": [{"what": "an intermediate with both the old and the new bonds", "enthalpy_over_the_free_reactants_at_298_K_kJ_mol": {"ωB97M-V": 47.1, "PW6B95-D3(BJ)": 48.2, "PBE0-D3(BJ)": 51.5, "r²SCAN-D4": 46.0, "range": "5.5 kJ/mol, 11% of their mean size", "signs": "agree"}, "entropy_at_298_K_J_mol_K": -147.2, "parting": ["Sn–Cl 2.61 Å, order 0.49", "Si–F 1.81 Å, order 0.67"], "forming": ["Sn–F 2.16 Å, order 0.34", "Si–Cl 2.20 Å, order 0.81"], "charge_on_the_first_reactants_atoms_e": 0.26}]}], "rates": {"°C": [100, 200, 300, 400], "log10_rate_constant_cm3_per_molecule_and_s": {"ωB97M-V": [-22.2, -20.5, -19.4, -18.6], "PW6B95-D3(BJ)": [-22.9, -21.0, -19.8, -18.9], "PBE0-D3(BJ)": [-23.1, -21.2, -20.0, -19.1], "r²SCAN-D4": [-22.3, -20.5, -19.4, -18.6], "CCSD(T)": [-24.4, -22.2, -20.8, -19.8], "range": [2.2, 1.7, 1.4, 1.2]}, "ωB97M-V_log10_chance_per_collision": [-12.6, -11.0, -9.9, -9.2], "ωB97M-V_limited_at_300_°C_by": "a saddle", "ωB97M-V_tunnelling_factor_at_the_highest_saddle": [1.0, 1.0, 1.0, 1.0]}, "run_times": ["search over shapes, conformers and spins, with the learned potential OrbMol-v2, 4 runs (3 to 5 atoms): 10 to 21 s each on 4 vCPUs (AMD EPYC).", "ωB97X-D3(BJ) relaxations and vibrations, and single points in four functionals, in PySCF, 2 runs (3 atoms): 48 to 57 s each on 4 vCPUs (AMD EPYC).", "ωB97X-D3(BJ) relaxations and vibrations, and single points in four functionals, in PySCF, 2 runs (5 atoms): 58 to 79 s each on 8 vCPUs (AMD EPYC).", "search for a reaction's path, with the learned potential OrbMol-v2, 2 runs (8 atoms): 120 to 186 s each on 16 vCPUs (AMD EPYC, Intel Xeon).", "ωB97X-D3(BJ) saddle search and vibrations, and single points in four functionals, in PySCF, 2 runs (8 atoms): 1,350 to 2,170 s each on 8 vCPUs (AMD EPYC).", "ωB97X-D3(BJ) relaxation of a complex, its vibrations, and single points in four functionals, in PySCF (8 atoms): 860 s on 8 vCPUs (Intel Xeon).", "CCSD(T) in a triple-zeta basis, and MP2 in that and a quadruple-zeta one, in PySCF, 2 runs (8 atoms): 1,233 to 2,558 s each on 16 vCPUs (AMD EPYC).", "CCSD(T) in a triple-zeta basis, and MP2 in that and a quadruple-zeta one, in PySCF, 2 runs (3 atoms): 45 to 56 s each on 4 vCPUs (AMD EPYC).", "CCSD(T) in a triple-zeta basis, and MP2 in that and a quadruple-zeta one, in PySCF, 2 runs (5 atoms): 86 to 111 s each on 8 vCPUs (AMD EPYC)."]}